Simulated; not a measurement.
{"material": "amorphous Si₆₆Y₂₆Al₈ oxide", "family": "silicate, aluminate and oxynitride glasses", "design": {"Al": 8, "Mg": 0, "Sr": 0, "La": 0, "Y": 26, "Sc": 0, "Ta": 0, "Ti": 0, "nitrogen": 0}, "nominal_atomic_percent": {"Si": 23.32, "Y": 9.19, "Al": 2.83, "O": 64.66}, "method": "One small cell of this glass, which a learned potential quenched from the melt. r²SCAN in the DFT code relaxed the atoms without spin, in a cell whose volume the potential had set, and HSE06 was run on the result. A gap lies between a cell's highest filled and lowest empty levels at Γ, so tail and defect states count. The formation energy is from the elements' crystals and O₂ and N₂ molecules, with no correction. The quench is many orders of magnitude faster than any real melt's, and the glass has no hydrogen or pores, so a deposited film may be denser or lighter. This composition may crystallise or unmix when it is really melted.", "check_against_measurements": "None of these values has been checked against measurements.", "atoms_in_the_cell": {"Al": 3, "O": 53, "Si": 19, "Y": 7}, "shows_crystalline_order": false, "formation_energy_ev_per_atom": -3.147, "r2scan_gap_ev": 5.09, "hse06_gap_ev": 6.155, "relaxation": {"converged": true, "steps": 7, "energy_change_ev": -0.094, "largest_force_left_ev_per_angstrom": 0.019}, "structure_from_the_learned_potential": {"cubic_cell_side_angstrom": 10.483, "positions_angstrom": {"Al": [[1.42, 2.4, 6.948], [8.599, 2.933, 10.166], [10.418, 8.8, 3.051]], "O": [[6.565, 8.861, 1.54], [9.081, 8.603, 7.446], [7.255, 6.391, 8.878], [4.134, 0.866, 3.68], [1.41, 7.544, 3.027], [10.166, 3.005, 6.712], [8.674, 4.967, 2.808], [9.394, 7.255, 9.802], [2.935, 9.404, 4.957], [5.494, 9.116, 4.451], [5.242, 8.518, 9.918], [7.202, 1.227, 2.355], [7.472, 6.274, 0.965], [6.999, 2.922, 0.344], [1.115, 9.557, 1.796], [2.841, 7.608, 0.622], [8.392, 4.963, 6.493], [2.841, 10.258, 9.892], [6.113, 4.679, 5.217], [9.157, 7.665, 2.519], [10.372, 9.651, 9.5], [7.52, 2.58, 6.457], [5.104, 6.951, 7.377], [9.32, 10.344, 2.709], [9.244, 0.542, 6.433], [3.698, 9.047, 2.481], [2.859, 4.55, 1.14], [0.958, 9.426, 6.614], [8.851, 2.0, 8.718], [3.312, 3.465, 3.77], [9.629, 8.96, 4.77], [0.445, 5.651, 6.885], [1.309, 2.995, 10.297], [10.417, 4.546, 4.671], [6.943, 6.936, 3.487], [4.862, 2.393, 1.767], [2.838, 5.96, 5.615], [9.307, 2.462, 3.44], [5.929, 0.523, 0.159], [6.044, 4.422, 7.788], [4.233, 6.41, 3.127], [2.543, 6.141, 8.363], [3.363, 10.203, 7.411], [4.863, 5.728, 9.774], [9.006, 4.614, 10.004], [1.913, 1.281, 5.728], [7.747, 9.361, 9.622], [3.983, 2.099, 8.868], [2.265, 1.97, 1.979], [0.631, 4.09, 2.3], [1.539, 1.348, 8.332], [9.442, 1.853, 0.903], [2.286, 3.881, 7.246]], "Si": [[6.41, 9.462, 0.032], [8.334, 6.057, 10.02], [2.086, 5.501, 6.959], [3.079, 0.81, 8.678], [2.268, 10.258, 6.146], [9.838, 9.479, 6.307], [1.743, 3.402, 1.292], [8.11, 6.442, 2.487], [9.917, 4.621, 6.222], [8.851, 1.939, 7.136], [9.159, 8.717, 9.097], [3.678, 2.204, 2.885], [6.945, 4.128, 6.442], [5.787, 5.931, 8.432], [4.117, 9.755, 3.898], [6.202, 1.793, 1.124], [8.845, 1.345, 2.336], [9.82, 3.97, 3.276], [2.284, 8.408, 1.908]], "Y": [[5.088, 7.026, 1.268], [2.421, 5.413, 3.46], [0.853, 0.643, 0.098], [7.476, 9.164, 3.47], [5.18, 6.594, 5.053], [3.301, 4.108, 9.42], [3.377, 8.134, 8.963]]}}, "structure_relaxed_by_dft": {"cubic_cell_side_angstrom": 10.483, "positions_angstrom": {"Al": [[1.441, 2.393, 6.945], [8.559, 2.936, 10.165], [10.425, 8.813, 3.055]], "O": [[6.534, 8.846, 1.527], [9.095, 8.599, 7.456], [7.264, 6.442, 8.892], [4.095, 0.853, 3.694], [1.391, 7.537, 3.012], [10.182, 3.011, 6.735], [8.694, 5.001, 2.838], [9.421, 7.272, 9.82], [2.917, 9.381, 4.969], [5.465, 9.095, 4.417], [5.246, 8.494, 9.904], [7.188, 1.184, 2.338], [7.498, 6.28, 0.975], [6.961, 2.924, 0.351], [1.102, 9.563, 1.772], [2.831, 7.594, 0.618], [8.412, 4.966, 6.464], [2.851, 10.248, 9.88], [6.124, 4.667, 5.22], [9.134, 7.71, 2.521], [10.335, 9.695, 9.507], [7.541, 2.575, 6.436], [5.124, 6.912, 7.354], [9.315, 10.359, 2.73], [9.292, 0.543, 6.466], [3.657, 9.042, 2.484], [2.858, 4.545, 1.158], [0.991, 9.425, 6.68], [8.824, 2.001, 8.72], [3.282, 3.447, 3.784], [9.684, 8.963, 4.803], [0.467, 5.658, 6.86], [1.296, 3.014, 10.285], [10.454, 4.514, 4.666], [6.936, 6.95, 3.485], [4.841, 2.381, 1.794], [2.866, 5.964, 5.605], [9.263, 2.474, 3.434], [5.9, 0.512, 0.157], [6.124, 4.425, 7.814], [4.223, 6.386, 3.118], [2.56, 6.144, 8.34], [3.402, 10.227, 7.405], [4.876, 5.72, 9.769], [8.991, 4.615, 9.991], [1.901, 1.27, 5.713], [7.734, 9.355, 9.63], [3.993, 2.11, 8.914], [2.255, 1.97, 1.943], [0.617, 4.083, 2.286], [1.568, 1.344, 8.331], [9.419, 1.859, 0.903], [2.31, 3.876, 7.229]], "Si": [[6.388, 9.459, 0.024], [8.351, 6.074, 10.019], [2.109, 5.494, 6.944], [3.107, 0.82, 8.682], [2.284, 10.261, 6.163], [9.88, 9.473, 6.337], [1.733, 3.405, 1.277], [8.114, 6.464, 2.496], [9.937, 4.618, 6.213], [8.857, 1.938, 7.144], [9.15, 8.731, 9.109], [3.64, 2.192, 2.894], [6.963, 4.125, 6.437], [5.81, 5.931, 8.433], [4.083, 9.739, 3.894], [6.172, 1.783, 1.124], [8.826, 1.347, 2.328], [9.822, 3.969, 3.272], [2.257, 8.404, 1.896]], "Y": [[5.089, 7.001, 1.26], [2.412, 5.408, 3.461], [0.872, 0.668, 0.075], [7.438, 9.187, 3.435], [5.18, 6.584, 5.056], [3.288, 4.118, 9.424], [3.372, 8.142, 8.977]]}}, "run_times": ["a learned potential's quench at 7 K/ps in LAMMPS, 4 melts to a run, 4 runs (399 atoms): 3,079 to 3,616 s each on 4 vCPUs (AMD EPYC, Intel Xeon).", "a learned potential's quench of 6 small cells in LAMMPS (82 atoms): 242 s on 4 vCPUs (AMD EPYC).", "r²SCAN relaxation, 6 runs (82 atoms): 19 to 42 s each on 16 vCPUs (AMD EPYC, Intel Xeon).", "r²SCAN single point, 6 runs (82 atoms): 6 to 17 s each on 16 vCPUs (AMD EPYC, Intel Xeon).", "HSE06 single point, 6 runs (82 atoms): 12 to 31 s each on 16 vCPUs (AMD EPYC, Intel Xeon)."]}